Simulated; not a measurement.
{"series": "The ideal strength of rock-salt crystals in tension along [2 1 1]", "what_changes": "the crystal", "about": "These values are gathered from the members' own records, and the series may have further members that aren't given here. A pair of members is compared in the methods that have both. The methods disagree on it if two put it in opposite orders, each by more than any stated margin, and it's otherwise too close to tell if one is within that margin. Signs are counted likewise. A percentage is null where the mean size is within the margin. Agreement between methods doesn't show that they're right.", "quantities": [{"quantity": "the peak stress, in GPa", "methods_and_checks": ["The ideal strength is the first peak of the true stress against the engineering strain, along a path that keeps the cell's periodicity and the symmetry that the load leaves. It is an upper bound for a crystal with no defects, and real ones usually fail far below it. Each functional followed its own path in VASP 6.6.1 (a patched build). On the cases calculated so far, the main method missed its check against published measurements, most of them taken from abstracts or at second hand: the limit in tension should be at least the strength of the best whiskers, nanowires and sheets, and was 2.4 times that at the median of 31 axes. But it was over 10% below in 5, mostly fcc metals along [1 1 0], whose measurements are themselves doubtful. Over all, the order was right in 84% of the pairs whose measurements differ by over 30%."], "members": [{"member": "rock-salt TiN", "r2SCAN": 41.6, "PBEsol": 43.4, "RPBE": 35.4}, {"member": "rock-salt ZrN", "r2SCAN": 35.1, "PBEsol": 37.0, "RPBE": 30.5}, {"member": "rock-salt NbN", "note": "In r²SCAN this structure is unstable, or nearly so, even with no load: its lowest phonon is 10.63i THz at q = (1, 0, 0), and its stiffness's least eigenvalue 65 GPa. So the values are those of a crystal that may distort only as far as its cell and symmetry allow.", "r2SCAN": 38.0, "PBEsol": 41.2, "RPBE": 33.1}], "agreement": {"margin": 0.2, "all methods": {"on_each_member's_sign": {"agree": 3, "disagree": 0}, "on_each_pair's_order": {"agree": 3, "disagree": 0}}, "PBEsol against r2SCAN": {"on_each_member's_sign": {"agree": 3, "disagree": 0}, "on_each_pair's_order": {"agree": 3, "disagree": 0}, "mean_difference": 2.3, "mean_absolute_difference_as_percent_of_the_mean_size": 6.0, "mean_absolute_difference_in_changes_between_members_as_percent_of_their_mean_size": 21.5}, "RPBE against r2SCAN": {"on_each_member's_sign": {"agree": 3, "disagree": 0}, "on_each_pair's_order": {"agree": 3, "disagree": 0}, "mean_difference": -5.23, "mean_absolute_difference_as_percent_of_the_mean_size": 13.7, "mean_absolute_difference_in_changes_between_members_as_percent_of_their_mean_size": 24.6}}}, {"quantity": "the strain at the peak, in per cent", "methods_and_checks": ["The ideal strength is the first peak of the true stress against the engineering strain, along a path that keeps the cell's periodicity and the symmetry that the load leaves. It is an upper bound for a crystal with no defects, and real ones usually fail far below it. Each functional followed its own path in VASP 6.6.1 (a patched build). On the cases calculated so far, the main method missed its check against published measurements, most of them taken from abstracts or at second hand: the limit in tension should be at least the strength of the best whiskers, nanowires and sheets, and was 2.4 times that at the median of 31 axes. But it was over 10% below in 5, mostly fcc metals along [1 1 0], whose measurements are themselves doubtful. Over all, the order was right in 84% of the pairs whose measurements differ by over 30%."], "members": [{"member": "rock-salt TiN", "r2SCAN": 15.0, "PBEsol": 16.2, "RPBE": 15.0}, {"member": "rock-salt ZrN", "r2SCAN": 16.0, "PBEsol": 17.5, "RPBE": 15.0}, {"member": "rock-salt NbN", "note": "In r²SCAN this structure is unstable, or nearly so, even with no load: its lowest phonon is 10.63i THz at q = (1, 0, 0), and its stiffness's least eigenvalue 65 GPa. So the values are those of a crystal that may distort only as far as its cell and symmetry allow.", "r2SCAN": 25.0, "PBEsol": 25.0, "RPBE": 22.5}], "agreement": {"margin": 2.0, "all methods": {"on_each_member's_sign": {"agree": 3, "disagree": 0}, "on_each_pair's_order": {"agree": 2, "disagree": 0, "too_close_to_tell": 1}}, "PBEsol against r2SCAN": {"on_each_member's_sign": {"agree": 3, "disagree": 0}, "on_each_pair's_order": {"agree": 2, "disagree": 0, "too_close_to_tell": 1}, "mean_difference": 0.9, "mean_absolute_difference_as_percent_of_the_mean_size": 4.8, "mean_absolute_difference_in_changes_between_members_as_percent_of_their_mean_size": 15.0}, "RPBE against r2SCAN": {"on_each_member's_sign": {"agree": 3, "disagree": 0}, "on_each_pair's_order": {"agree": 2, "disagree": 0, "too_close_to_tell": 1}, "mean_difference": -1.17, "mean_absolute_difference_as_percent_of_the_mean_size": 6.2, "mean_absolute_difference_in_changes_between_members_as_percent_of_their_mean_size": 25.0}}}]}